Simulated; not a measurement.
{"material": "P6₃/mmc Pm(0001) on F-43m AlP(110)", "family": "metals on semiconductors and insulators", "design": {"substrate": "AlP", "film": "Pm", "fit": 1}, "method": "One abrupt interface between two stoichiometric slabs in vacuum, at 0 K, with the film strained to the substrate. Indices are on the axes of each space group's standard setting. Each crystal was relaxed beforehand in r²SCAN+rVV10 in VASP. The learned potential PET-MAD ranked its faces and endings, and with D3 chose the arrangement, and but for magnetic metals and some other magnets set the film's thinning and inner displacements and each slab's far face, which DFT holds as they are. r²SCAN+rVV10 in our DFT code (PAW, 480 eV, dipole correction) relaxed up to 6 Å on each side of the interface, and the same atoms of each slab alone, for up to three pairs of endings. The values are those of the pair with the highest work of separation less the cost of its two cuts, which is the potential's less what the bare slabs gain in DFT. Band edges are those of the unstrained bulk crystals in HSE06, plus any spin–orbit shift from r²SCAN in VASP, lined up by the atoms' potentials in each slab's middle, and followed to the interface along any field there.", "check_against_measurements": {"summary": "The barriers were compared with published measurements on 249 pairs, whatever face was measured and with a pair's two barriers related by its measured gap, and were 0.45 eV off for electrons and 0.53 for holes (root mean square), with the largest misses on wide gaps. Their differences between two substrates under one metal beat predicting none, though for electrons only narrowly without the gaps of over 5 eV, but those between two metals on one substrate didn't: they were 0.44 eV off against 0.38, though 70% of those measured at 0.2 eV or more had the right sign. The works were compared with those of 62 pairs, mostly from liquid drops on ceramics or glass and then raised by 28% (the median by which the solid metals' calculated surface energies exceed their liquids' measured surface tensions), and were 0.76 J/m² too high on average, most of all on nitrides, SiC and diamond, and their differences were worse than predicting none (1.04 against 0.54 J/m²). The dipole is unchecked. Where two metals' barriers were calculated to differ by 0.65 eV or more, the measured difference was typically a third of that, so a ranking of metals is the calculation's, and may not hold in real contacts. The 25 electron barriers that were calculated at 0.6 eV or less, with 1.5 eV or more for holes, were 0.5 eV too low on average. About a fifth of the library was added after this comparison: most of its magnets, ordered alloys and semimetals, every crystal of over 24 atoms, and those with Pr, Nd or a noble gas. Eleven electron barriers with those metals, seven of them Cr's, were then 0.77 eV off, or 0.43 without Cr on BN, which was 2.2 eV too low. Three more were stopped unfinished.", "properties": {"electron barrier": {"bar": "missed, with an error in a change of substrate of 0.63 eV, against a bar of 0.40 and 1.31 for predicting no change", "least_change_taken_as_resolved": "0.65 eV"}, "hole barrier": {"bar": "missed, with an error in a change of substrate of 0.80 eV, against a bar of 0.40 and 1.71 for predicting no change", "least_change_taken_as_resolved": "0.8 eV"}}, "failed": {"a barrier's change between two metals on one substrate": "an error of 0.44 eV, against a bar of 0.40 and 0.38 for predicting no change", "work of separation": "an error in a change of 1.04 J/m², against a bar of 0.45 and 0.54 for predicting no change"}}, "known_limit": "Against measurements of liquid metals on crystals with a gap, this method's works of separation did worse than predicting no change. They are those of ideal, clean faces, and can be many times the measured ones, above all on diamond, SiC and nitrides. Our DFT code often warns that a k-mesh, which is shifted off Γ, lacks the crystal's symmetry. For 107 bulk crystals with that warning, the HSE06 gaps were within 0.1 eV of VASP's. Its effect on the slabs is untested.", "warnings": ["The 4f electrons of Pm are held in the core, as for a trivalent atom, by pslibrary's PAW files with an added f projector that was set by agreement with VASP.", "Nothing tests how far the two crystals would react in time, or whether this interface could be grown. Other faces, endings or oxygen contents can give very different values."], "substrate": {"formula": "AlP", "space_group": "F-43m", "lattice_lengths_A": [5.464, 5.464, 5.464], "face": "(110)", "cells_in_the_ending": 1, "outer_planes_before_relaxing": "AlP, AlP at 1.9 Å", "on_the_relaxed_bare_face": "each element's outermost atom lies at a depth of 0.0 Å for P and 0.6 Å for Al", "hse06_gap_eV": 2.27, "r2scan_rvv10_gap_without_spin_orbit_coupling_eV": 1.86, "spin_orbit_coupling_included": false, "bare_ionisation_energy_eV": 6.28, "bare_electron_affinity_eV": 4.02}, "film": {"formula": "Pm", "space_group": "P6_3/mmc", "lattice_lengths_A": [3.66, 3.66, 11.747], "face": "(0001)", "cells_in_the_ending": 1, "outer_planes_before_relaxing": "Pm, Pm at 2.9 Å", "note": "The lattice lengths are the unstrained crystal's, and the bare levels the strained film's.", "bare_work_function_eV": 3.38}, "fit": "13 cells of Pm(0001) on 7 of AlP(110), with [5-4-10] along [1-11], in 147.8 Å² and 192 atoms; the film is strained by +0.4% and −2.5% in the plane and +1.7% along its normal", "values": {"electron_barrier_eV": 0.66, "hole_barrier_eV": 1.61, "work_of_separation_J_per_m2": 2.36, "shortest_distance_across_A": 2.84, "interface_dipole_eV": -1.29}, "standard_errors": {}, "definitions": {"electron_barrier_eV": "The substrate's conduction edge less the Fermi level.", "hole_barrier_eV": "The Fermi level less the substrate's valence edge.", "work_of_separation_J_per_m2": "The energy to part the interface into two relaxed slabs, with the film still strained.", "shortest_distance_across_A": "The shortest distance between an atom of the substrate and one of the film.", "interface_dipole_eV": "How far joining raises the film's levels against the substrate's, from where a common vacuum level puts them."}, "search": ["the learned potential PET-MAD, with D3's dispersion, relaxed 32 placings, and has a work of separation of 2.11 J/m² for this one", "AlP ends, before relaxing and in one cell of its face, in AlP, AlP at 1.9 Å", "Pm ends, before relaxing and in one cell of its face, in Pm, Pm at 2.9 Å", "the potential has no spin, and was given La in place of Pm"], "other_endings": [], "bonding": "shortest distance across 2.84 Å (Pm–P, the film's atom first); contacts within 1.17 times their covalent radii and 0.7 Å of both atoms' shortest: Pm–P 14.9 per nm² at 2.84–3.46 Å, Pm–Al 16.9 per nm² at 3.03–3.53 Å", "structure": {"cell_A": [[-7.727, 5.464, 0.0], [-11.59, -10.927, 0.0], [0.0, 0.0, 43.2]], "symbols": "Al P Al P Al P Al P Al P Al P Al P Al P Al P Al P Al P Al P Al P Al P Al P Al P Al P Al P Al P Al P Al P Al P Al P Al P Al P Al P Al P Al P Al P Al P Al P Al P Al P Al P Al P Al P Al P Al P Al P Al P Al P Al P Al P Al P Al P Al P Al P Al P Al P Al P Al P Al P Al P Al P Al P Al P Al P Al P Al P Al P Al P Al P Al P Al P Al P Al P Al P Al P Al P Al P Pm Pm Pm Pm Pm Pm Pm Pm Pm Pm Pm Pm Pm Pm Pm Pm Pm Pm Pm Pm Pm Pm Pm Pm Pm Pm Pm Pm Pm Pm Pm Pm Pm Pm Pm Pm Pm Pm Pm Pm Pm Pm Pm Pm Pm Pm Pm Pm Pm Pm Pm Pm", "substrate_atoms": 140, "positions_from_the_learned_potential_A": [[-13.53, -3.14, 7.84], [-15.46, -4.24, 7.23], [-15.45, -5.46, 9.25], [-13.52, -1.36, 9.35], [-13.52, -2.75, 11.28], [-15.45, -4.12, 11.24], [-15.45, -5.46, 13.19], [-13.52, -1.37, 13.19], [-13.52, -2.73, 15.12], [-15.45, -4.1, 15.12], [-15.45, -5.46, 17.05], [-13.52, -1.37, 17.05], [-13.52, -2.73, 18.99], [-15.45, -4.1, 18.99], [-15.42, -5.46, 20.94], [-13.53, -1.39, 20.96], [-13.53, -2.8, 22.87], [-15.43, -4.26, 23.04], [-15.46, -6.02, 24.87], [-13.5, -1.32, 24.71], [-9.66, -3.14, 7.84], [-11.6, -4.24, 7.23], [-11.59, -5.46, 9.25], [-9.66, -1.36, 9.35], [-9.66, -2.75, 11.28], [-11.59, -4.12, 11.24], [-11.59, -5.46, 13.19], [-9.66, -1.37, 13.19], [-9.66, -2.73, 15.12], [-11.59, -4.1, 15.12], [-11.59, -5.46, 17.05], [-9.66, -1.37, 17.05], [-9.66, -2.73, 18.99], [-11.59, -4.1, 18.99], [-11.55, -5.46, 20.94], [-9.72, -1.38, 20.93], [-9.68, -2.72, 22.87], [-11.6, -4.16, 22.98], [-11.73, -5.72, 24.85], [-9.67, -1.24, 24.72], [-9.66, 2.33, 7.84], [-11.6, 1.22, 7.23], [-11.59, 0.0, 9.25], [-1.93, -1.36, 9.35], [-9.66, 2.72, 11.28], [-11.59, 1.34, 11.24], [-11.59, 0.0, 13.19], [-1.93, -1.37, 13.19], [-9.66, 2.73, 15.12], [-11.59, 1.37, 15.12], [-11.59, 0.0, 17.05], [-1.93, -1.37, 17.05], [-9.66, 2.73, 18.99], [-11.59, 1.37, 18.99], [-11.62, 0.03, 20.94], [-1.94, -1.33, 20.86], [-9.68, 2.84, 22.8], [-11.62, 1.49, 22.87], [-11.61, 0.19, 24.85], [-1.91, -1.25, 24.73], [-5.8, -3.14, 7.84], [-7.73, -4.24, 7.23], [-7.73, -5.46, 9.25], [-5.8, -1.36, 9.35], [-5.79, -2.75, 11.28], [-7.73, -4.12, 11.24], [-7.73, -5.46, 13.19], [-5.8, -1.37, 13.19], [-5.8, -2.73, 15.12], [-7.73, -4.1, 15.12], [-7.73, -5.46, 17.05], [-5.8, -1.37, 17.05], [-5.8, -2.73, 18.99], [-7.73, -4.1, 18.99], [-7.71, -5.45, 20.93], [-5.84, -1.35, 20.89], [-5.83, -2.61, 22.86], [-7.73, -4.04, 22.88], [-7.75, -5.43, 24.8], [-5.88, -1.1, 24.7], [-5.8, 2.33, 7.84], [-7.73, 1.22, 7.23], [-7.73, 0.0, 9.25], [-5.8, 4.1, 9.35], [-5.79, 2.72, 11.28], [-7.73, 1.34, 11.24], [-7.73, 0.0, 13.19], [-17.39, -6.83, 13.19], [-5.8, 2.73, 15.12], [-7.73, 1.37, 15.12], [-7.73, 0.0, 17.05], [-17.39, -6.83, 17.05], [-5.8, 2.73, 18.99], [-7.73, 1.37, 18.99], [-7.79, -0.03, 20.86], [-17.36, -6.81, 20.9], [-5.85, 2.7, 22.76], [-7.81, 1.42, 22.7], [-7.88, 0.36, 24.78], [-5.91, 3.63, 24.91], [-13.53, -8.6, 7.84], [-3.87, 1.22, 7.23], [-3.86, 0.0, 9.25], [-13.52, -6.83, 9.35], [-13.52, -8.21, 11.28], [-3.86, 1.34, 11.24], [-3.86, 0.0, 13.19], [-13.52, -6.83, 13.19], [-13.52, -8.2, 15.12], [-3.86, 1.37, 15.12], [-3.86, 0.0, 17.05], [-13.52, -6.83, 17.05], [-13.52, -8.2, 18.99], [-3.86, 1.37, 18.99], [-3.89, -0.04, 20.82], [-13.48, -6.82, 20.94], [-13.45, -8.3, 22.79], [-3.87, 1.42, 22.64], [-3.85, 0.13, 24.54], [-13.46, -7.4, 24.96], [-9.66, -8.6, 7.84], [-11.6, -9.7, 7.23], [-11.59, -10.92, 9.25], [-9.66, -6.83, 9.35], [-9.66, -8.21, 11.28], [-11.59, -9.59, 11.24], [0.0, 0.0, 13.19], [-9.66, -6.83, 13.19], [-9.66, -8.2, 15.12], [-11.59, -9.56, 15.12], [0.0, 0.0, 17.05], [-9.66, -6.83, 17.05], [-9.66, -8.2, 18.99], [-11.59, -9.56, 18.99], [-7.71, 5.43, 20.86], [-9.62, -6.84, 20.95], [-9.61, -8.28, 22.83], [-11.52, -9.66, 22.8], [-19.14, -5.44, 24.82], [-9.65, -6.9, 24.75], [-9.29, 2.17, 35.97], [-3.4, -2.44, 33.12], [-2.65, -0.89, 29.86], [-3.95, -2.43, 26.56], [-5.73, 2.59, 35.97], [-7.56, 3.44, 33.12], [-18.74, -5.54, 30.24], [-8.15, 3.08, 27.04], [-3.65, -0.35, 35.97], [-5.48, 0.5, 33.12], [-4.44, 2.46, 29.89], [-5.68, 1.04, 26.94], [-15.83, -4.97, 35.97], [-17.66, -4.13, 33.12], [-8.61, -8.0, 29.78], [-11.15, -8.22, 27.0], [-13.75, -7.92, 35.97], [-15.58, -7.07, 33.12], [-14.97, -5.25, 30.48], [-17.27, -5.81, 27.52], [-11.67, -10.86, 35.97], [-1.91, 0.92, 33.12], [-12.57, -8.26, 30.23], [-2.12, 1.07, 26.96], [-12.27, -4.55, 35.97], [-14.09, -3.7, 33.12], [-12.97, -2.23, 29.78], [-15.37, -3.12, 26.06], [-10.19, -7.5, 35.97], [-12.01, -6.65, 33.12], [-11.17, -5.11, 30.13], [-13.68, -5.75, 27.53], [-10.78, -1.19, 35.97], [-12.61, -0.34, 33.12], [-11.38, 1.47, 30.09], [-5.83, -5.47, 27.47], [-8.7, -4.13, 35.97], [-10.53, -3.28, 33.12], [-9.47, -2.02, 29.94], [-11.54, -2.92, 26.24], [-14.35, -1.61, 35.97], [-8.45, -6.23, 33.12], [-7.44, -4.52, 30.25], [-9.65, -5.16, 27.4], [-7.21, -0.77, 35.97], [-9.04, 0.08, 33.12], [-7.73, 1.66, 30.25], [-9.69, -0.02, 27.51], [-5.13, -3.71, 35.97], [-6.96, -2.86, 33.12], [-6.06, -1.4, 29.78], [-7.67, -2.67, 26.39]], "relaxed_positions_A": [[-13.53, -3.14, 7.84], [-15.46, -4.24, 7.23], [-15.45, -5.46, 9.25], [-13.52, -1.36, 9.35], [-13.52, -2.75, 11.28], [-15.45, -4.12, 11.24], [-15.45, -5.46, 13.19], [-13.52, -1.37, 13.19], [-13.52, -2.73, 15.12], [-15.45, -4.1, 15.12], [-15.45, -5.46, 17.05], [-13.52, -1.37, 17.05], [-13.52, -2.73, 18.99], [-15.45, -4.1, 18.99], [-15.41, -5.47, 20.94], [-13.53, -1.4, 20.96], [-13.51, -2.78, 22.91], [-15.4, -4.25, 23.01], [-15.4, -5.89, 24.85], [-13.49, -1.31, 24.76], [-9.66, -3.14, 7.84], [-11.6, -4.24, 7.23], [-11.59, -5.46, 9.25], [-9.66, -1.36, 9.35], [-9.66, -2.75, 11.28], [-11.59, -4.12, 11.24], [-11.59, -5.46, 13.19], [-9.66, -1.37, 13.19], [-9.66, -2.73, 15.12], [-11.59, -4.1, 15.12], [-11.59, -5.46, 17.05], [-9.66, -1.37, 17.05], [-9.66, -2.73, 18.99], [-11.59, -4.1, 18.99], [-11.55, -5.47, 20.94], [-9.72, -1.37, 20.94], [-9.68, -2.7, 22.91], [-11.58, -4.14, 22.94], [-11.62, -5.61, 24.85], [-9.7, -1.27, 24.82], [-9.66, 2.33, 7.84], [-11.6, 1.22, 7.23], [-11.59, 0.0, 9.25], [-1.93, -1.36, 9.35], [-9.66, 2.72, 11.28], [-11.59, 1.34, 11.24], [-11.59, 0.0, 13.19], [-1.93, -1.37, 13.19], [-9.66, 2.73, 15.12], [-11.59, 1.37, 15.12], [-11.59, 0.0, 17.05], [-1.93, -1.37, 17.05], [-9.66, 2.73, 18.99], [-11.59, 1.37, 18.99], [-11.63, 0.03, 20.95], [-1.93, -1.33, 20.87], [-9.71, 2.86, 22.83], [-11.64, 1.49, 22.84], [-11.63, 0.29, 24.87], [-2.01, -1.24, 24.78], [-5.8, -3.14, 7.84], [-7.73, -4.24, 7.23], [-7.73, -5.46, 9.25], [-5.8, -1.36, 9.35], [-5.79, -2.75, 11.28], [-7.73, -4.12, 11.24], [-7.73, -5.46, 13.19], [-5.8, -1.37, 13.19], [-5.8, -2.73, 15.12], [-7.73, -4.1, 15.12], [-7.73, -5.46, 17.05], [-5.8, -1.37, 17.05], [-5.8, -2.73, 18.99], [-7.73, -4.1, 18.99], [-7.72, -5.46, 20.94], [-5.84, -1.34, 20.89], [-5.85, -2.6, 22.88], [-7.73, -4.03, 22.84], [-7.68, -5.28, 24.84], [-5.97, -1.16, 24.78], [-5.8, 2.33, 7.84], [-7.73, 1.22, 7.23], [-7.73, 0.0, 9.25], [-5.8, 4.1, 9.35], [-5.79, 2.72, 11.28], [-7.73, 1.34, 11.24], [-7.73, 0.0, 13.19], [-17.39, -6.83, 13.19], [-5.8, 2.73, 15.12], [-7.73, 1.37, 15.12], [-7.73, 0.0, 17.05], [-17.39, -6.83, 17.05], [-5.8, 2.73, 18.99], [-7.73, 1.37, 18.99], [-7.79, -0.01, 20.89], [-17.36, -6.82, 20.91], [-5.85, 2.7, 22.81], [-7.83, 1.44, 22.74], [-7.95, 0.38, 24.82], [-5.84, 3.57, 25.0], [-13.53, -8.6, 7.84], [-3.87, 1.22, 7.23], [-3.86, 0.0, 9.25], [-13.52, -6.83, 9.35], [-13.52, -8.21, 11.28], [-3.86, 1.34, 11.24], [-3.86, 0.0, 13.19], [-13.52, -6.83, 13.19], [-13.52, -8.2, 15.12], [-3.86, 1.37, 15.12], [-3.86, 0.0, 17.05], [-13.52, -6.83, 17.05], [-13.52, -8.2, 18.99], [-3.86, 1.37, 18.99], [-3.89, -0.03, 20.85], [-13.47, -6.84, 20.94], [-13.44, -8.31, 22.82], [-3.88, 1.42, 22.67], [-3.98, 0.11, 24.57], [-13.41, -7.32, 24.94], [-9.66, -8.6, 7.84], [-11.6, -9.7, 7.23], [-11.59, -10.92, 9.25], [-9.66, -6.83, 9.35], [-9.66, -8.21, 11.28], [-11.59, -9.59, 11.24], [0.0, 0.0, 13.19], [-9.66, -6.83, 13.19], [-9.66, -8.2, 15.12], [-11.59, -9.56, 15.12], [0.0, 0.0, 17.05], [-9.66, -6.83, 17.05], [-9.66, -8.2, 18.99], [-11.59, -9.56, 18.99], [-7.7, 5.45, 20.89], [-9.62, -6.86, 20.95], [-9.58, -8.28, 22.88], [-11.49, -9.66, 22.88], [-19.13, -5.53, 24.87], [-9.54, -6.86, 24.76], [-10.18, 2.45, 35.89], [-4.29, -2.17, 33.03], [-2.7, -0.91, 29.91], [-4.06, -2.29, 26.77], [-6.62, 2.87, 35.89], [-8.45, 3.72, 33.03], [-18.73, -5.79, 30.14], [-8.36, 3.13, 27.01], [-4.54, -0.07, 35.89], [-6.37, 0.78, 33.03], [-4.63, 2.24, 30.01], [-5.8, 1.02, 26.96], [-16.72, -4.7, 35.89], [-18.55, -3.85, 33.03], [-9.14, -8.05, 29.84], [-11.06, -8.41, 26.7], [-14.64, -7.64, 35.89], [-16.47, -6.79, 33.03], [-14.99, -5.39, 30.32], [-17.02, -5.92, 27.42], [-12.56, -10.58, 35.89], [-2.8, 1.2, 33.03], [-12.77, -8.33, 30.07], [-2.23, 1.06, 26.86], [-13.16, -4.28, 35.89], [-14.98, -3.43, 33.03], [-13.33, -2.29, 29.88], [-15.33, -3.05, 26.25], [-11.08, -7.22, 35.89], [-12.9, -6.37, 33.03], [-11.33, -5.12, 30.27], [-13.42, -5.88, 27.4], [-11.67, -0.91, 35.89], [-13.5, -0.06, 33.03], [-11.77, 1.26, 30.14], [-5.8, -5.46, 27.38], [-9.59, -3.85, 35.89], [-11.42, -3.01, 33.03], [-9.81, -1.97, 29.96], [-11.56, -2.82, 26.39], [-15.24, -1.33, 35.89], [-9.34, -5.95, 33.03], [-7.67, -4.63, 30.18], [-9.56, -5.47, 27.37], [-8.1, -0.49, 35.89], [-9.93, 0.36, 33.03], [-8.15, 1.56, 30.15], [-9.83, 0.14, 27.42], [-6.02, -3.43, 35.89], [-7.85, -2.59, 33.03], [-6.21, -1.31, 29.92], [-7.69, -2.55, 26.65]], "largest_force_eV_per_A": 0.067}, "run_times": ["structure search with the learned potential PET-MAD and D3 (192 atoms): 551 s on 16 vCPUs (AMD EPYC).", "r²SCAN+rVV10 potentials and edges of a bulk crystal in our DFT code (2 atoms): 12 s on 16 vCPUs (AMD EPYC).", "HSE06 band edges of a bulk crystal in our DFT code (2 atoms): 4 s on 16 vCPUs (AMD EPYC).", "r²SCAN+rVV10 relaxation of a slab in our DFT code, 3 runs (52 to 192 atoms): 118 to 2,256 s each on 16 vCPUs (Intel Xeon).", "r²SCAN+rVV10 single point of a slab in our DFT code, 3 runs (52 to 192 atoms): 82 to 291 s each on 16 vCPUs (Intel Xeon)."]}